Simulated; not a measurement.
{"formula": "Ba8CaB6N12", "space_group": "Pm-3m", "property": "orbital make-up of the electronic states", "method": {"name": "r²SCAN, with Löwdin's projections of the states", "program": "our DFT code", "known_error": "In our tests on 61 crystals, our DFT code and VASP agreed within 0.05 eV on a centre and 1 point on a share nine times in ten, but another choice of orbitals often changes a share by 10 to 60% of itself, and typically moves a centre by 0.1 eV, or by 0.3 for an early metal's d and 0.7 for a metal's p."}, "notes": ["Our DFT code projects the states on free atoms' orbitals, made orthogonal by Löwdin's method, and our own script averages over energy, so counts and shares are approximate.", "A shell's centre is the mean energy of the middle 80% of its filled states, over all its element's atoms, and its marks are the means around their 10% and 90% points. Its count includes its share of the bonds, so a formally empty shell has one too.", "What a shell has below the lowest energy that is counted, as in the 2s bands of N, O and F, is left out, so its count can be short.", "Energies are from the valence-band top, and states are counted down to −12 eV, or −17 for Ba 5p. A shell may have gaps between its marks, so its centre is a mean and needn't be a level. Weight in a distant band can pull a mark far out, and the centre too.", "The shares of the highest filled and the lowest empty state are means over any states that are degenerate with them. Those within 0.3 eV can differ, since a flatter band nearby can outweigh that state.", "The rest of the states lies in shells that aren't named, such as most elements' outer s, or in no orbital, as between the atoms. At the lowest empty state it is so large that the named shells are a poor description. Most metals' empty p shells aren't projected on, so their neighbours' counts and shares take in part of that weight.", "The empty d shells of Ba and Ca are projected on for the shares, and not for the counts.", "The d shells of Ba and Ca are wide enough to take in part of the neighbours' states, so their weight in the filled states can be too high.", "These states are calculated without spin–orbit coupling, which would split Ba 5p.", "The remaining notes are on the crystal's structure and ground state.", "The gap in r²SCAN is typically 20 to 30% too narrow, by our tests."], "values": {"filled_shells": {"Ba 5p": {"electrons_per_atom": 6.0, "centre_eV": -11.85, "lower_mark_eV": -12.7, "upper_mark_eV": -11.1}, "B 2p": {"electrons_per_atom": 1.6, "centre_eV": -2.91, "lower_mark_eV": -4.6, "upper_mark_eV": -2.4}, "N 2p": {"electrons_per_atom": 4.5, "centre_eV": -2.14, "lower_mark_eV": -4.0, "upper_mark_eV": -0.4}}, "shares_within_0.3_eV_of_the_valence_band_top_percent": {"N 2p": 87, "Ba 5d": 5, "Ca 3d": 1, "the rest": 6}, "shares_within_0.3_eV_of_the_conduction_band_bottom_percent": {"Ba 5d": 82, "N 2p": 6, "B 2p": 1, "the rest": 10}, "shares_of_the_highest_filled_state_percent": {"N 2p": 89, "Ca 3d": 2, "Ba 5d": 1, "the rest": 7}, "shares_of_the_lowest_empty_state_percent": {"Ba 5d": 23, "N 2p": 7, "the rest": 70}}, "structure": {"cell": {"a": 7.914}, "sites": [["Ba", "8g", 0.2613, 0.2613, 0.2613], ["Ca", "1a", 0, 0, 0], ["B", "3c", 0, 0.5, 0.5], ["B", "3d", 0.5, 0, 0], ["N", "6e", 0.3286, 0, 0], ["N", "6f", 0.1691, 0.5, 0.5]], "relaxed_in": "r²SCAN", "starting_structure": "a guess, made by putting other elements into another crystal's structure, and relaxing or resizing it with learned potentials"}, "ground_state": {"method": "r²SCAN", "program": "our DFT code", "energy_above_hull_meV_per_atom": 3, "magnetic_order": "none"}, "notes_on_the_results": {"notes": ["The highest energy at which Ba 5p holds most of the states is −11.41 eV, and the next band begins 6.40 eV above that."]}, "run_times": {"this_property": ["Our DFT code, r²SCAN single point with density of states, 2 runs (27 atoms, 4×4×4 k-mesh, 7×7×7 k-mesh for the density of states): 18 to 20 s each on 16 vCPUs (AMD EPYC).", "Of these, the runs added for the analysis of the shells (methods run: r²SCAN) used 4.8 vCPU-minutes.", "Of these, the runs added for the analysis of the band edges (methods run: r²SCAN) used 5.3 vCPU-minutes.", "A calculation may also rest on runs that weren't added for it."]}}